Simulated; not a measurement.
{"material": "P2₁2₁2₁ Ag₂GeO₃(011) on Pnma SnSe(100)", "family": "junctions of semiconductors and insulators", "design": {"substrate": "SnSe", "film": "Ag2GeO3", "fit": 1}, "method": "One abrupt interface between two stoichiometric slabs in vacuum, at 0 K, with the film strained to the substrate. Indices are on the axes of each space group's standard setting. Each crystal was relaxed beforehand in r²SCAN+rVV10 in VASP. The learned potential PET-MAD ranked its faces and endings, and with D3 chose the arrangement, and but for magnetic metals and some other magnets set the film's thinning and inner displacements and each slab's far face, which DFT holds as they are. r²SCAN+rVV10 in our DFT code (PAW, 480 eV, dipole correction) relaxed up to 6 Å on each side of the interface, and the same atoms of each slab alone, for up to three pairs of endings. The values are those of the pair with the highest work of separation less the cost of its two cuts, which is the potential's less what the bare slabs gain in DFT. Band edges are those of the unstrained bulk crystals in HSE06, plus any spin–orbit shift from r²SCAN in VASP, lined up by the atoms' potentials in each slab's middle, and followed to the interface along any field there.", "check_against_measurements": {"summary": "The valence offsets were compared with published measurements on 103 pairs, whatever face was measured, and the conduction offsets on 40, many of them derived from measured gaps. They were 0.91 and 0.93 eV off (root mean square). Half of the valence offsets were within 0.38 eV, but 19 missed by over 1 eV, and the worst by 3.9 eV. Sorted afterwards, those with a face that is said to be made neutral by a partly filled plane, or with a warning of a field, did no better than predicting no change, and those with a gap of over 6 eV were about 1.2 eV off. The work and the dipole are unchecked. About a fifth of the library was added after this comparison: most of its magnets, ordered alloys and semimetals, every crystal of over 24 atoms, and those with Pr, Nd or a noble gas.", "properties": {"valence offset": {"bar": "missed, with a mean error in a change of 0.92 eV, against a bar of 0.35 and 1.76 for predicting no change", "least_change_taken_as_resolved": "0.95 eV"}, "conduction offset": {"bar": "missed, with a mean error in a change of 0.70 eV, against a bar of 0.35 and 1.42 for predicting no change", "least_change_taken_as_resolved": "0.95 eV"}}}, "warnings": ["Nothing tests how far the two crystals would react in time, or whether this interface could be grown. Other faces, endings or oxygen contents can give very different values."], "caution": "Some of these results are doubtful; see the notes after them.", "substrate": {"formula": "SnSe", "space_group": "Pnma", "lattice_lengths_A": [11.486, 4.112, 4.608], "face": "(100)", "cells_in_the_ending": 1, "outer_planes_before_relaxing": "Sn, Se at 0.3 Å, Se at 2.7 Å", "on_the_relaxed_bare_face": "each element's outermost atom lies at a depth of 0.0 Å for Sn and 0.3 Å for Se", "hse06_gap_eV": 0.98, "r2scan_rvv10_gap_without_spin_orbit_coupling_eV": 0.84, "spin_orbit_coupling_included": true, "bare_ionisation_energy_eV": 4.73, "bare_electron_affinity_eV": 3.74}, "film": {"formula": "Ag2GeO3", "space_group": "P2_12_12_1", "lattice_lengths_A": [4.652, 6.931, 10.489], "face": "(011)", "cells_in_the_ending": 1, "outer_planes_before_relaxing": "Ag, AgO at 0.6 Å, O₂ at 1.1 Å, Ag at 1.4 Å (the cut goes through a plane of Ag₂, and leaves it partly filled, with Ag)", "on_the_relaxed_bare_face": "each element's outermost atom lies at a depth of 0.0 Å for Ag, 0.2 Å for O and 1.2 Å for Ge", "note": "The lattice lengths are the unstrained crystal's, and the bare levels the strained film's.", "hse06_gap_eV": 1.24, "r2scan_rvv10_gap_without_spin_orbit_coupling_eV": 0.4, "spin_orbit_coupling_included": true, "bare_ionisation_energy_eV": 6.15, "bare_electron_affinity_eV": 4.91}, "fit": "1 cell of Ag₂GeO₃(011) on 3 of SnSe(100), with [100] along [001], in 56.8 Å² and 144 atoms; the film is strained by −0.9% and −1.9% in the plane and +2.1% along its normal", "values": {"valence_offset_eV": -1.15, "conduction_offset_eV": -0.89, "work_of_separation_J_per_m2": 1.05, "shortest_distance_across_A": 2.17, "interface_dipole_eV": 0.28, "alignment": "staggered (type II), with the lower conduction edge in Ag₂GeO₃ and the higher valence edge in SnSe"}, "standard_errors": {"work_of_separation_J_per_m2": 0.04, "valence_offset_eV": 0.2, "conduction_offset_eV": 0.2, "interface_dipole_eV": 0.36, "shortest_distance_across_A": 0.05}, "definitions": {"valence_offset_eV": "The film's valence edge less the substrate's.", "conduction_offset_eV": "The film's conduction edge less the substrate's.", "work_of_separation_J_per_m2": "The energy to part the interface into two relaxed slabs, with the film still strained.", "shortest_distance_across_A": "The shortest distance between an atom of the substrate and one of the film.", "interface_dipole_eV": "How far joining raises the film's levels against the substrate's, from where a common vacuum level puts them.", "standard_errors": "Rough allowances for tied endings, a field in a slab, charge in r²SCAN's bands or a semimetal's gap on the k-mesh. They aren't statistical, and leave out the method's own error."}, "search": ["the learned potential PET-MAD, with D3's dispersion, relaxed 48 placings of 3 pairs of endings, and has a work of separation of 1.06 J/m² for this one", "SnSe ends, before relaxing and in one cell of its face, in Sn, Se at 0.3 Å, Se at 2.7 Å", "Ag₂GeO₃ ends, before relaxing and in one cell of its face, in Ag, AgO at 0.6 Å, O₂ at 1.1 Å, Ag at 1.4 Å (the cut goes through a plane of Ag₂, and leaves it partly filled, with Ag)", "Ag₂GeO₃ is chiral, and the search may have laid it in either hand"], "other_endings": ["in the same DFT with Ag₂GeO₃ ending in Ag, Ag at 0.5 Å, O at 1.2 Å, O₂ at 1.6 Å (the cut goes through a plane of Ag₂, and leaves it partly filled, with Ag), which ranks 0.05 J/m² behind: valence offset −1.09 eV, conduction offset −0.83 eV, dipole −0.32 eV and work of separation 0.98 J/m², with a bare ionisation energy of 5.50 eV for Ag₂GeO₃ and O–Sn nearest across (its joined cell's furthest atom, of Ag, moved 0.95 Å; less sure, for charge in r²SCAN's own bands and a rearranged bare slab)", "in the same DFT with Ag₂GeO₃ ending in Ag, Ag at 0.5 Å, O at 1.2 Å, O₂ at 1.6 Å (the cut goes through a plane of Ag₂, and leaves it partly filled, with Ag), which ranks 0.06 J/m² behind: valence offset −1.09 eV, conduction offset −0.84 eV, dipole −0.31 eV and work of separation 0.98 J/m², with a bare ionisation energy of 5.51 eV for Ag₂GeO₃ and O–Sn nearest across (its joined cell's furthest atom, of Ag, moved 4.43 Å; less sure, for charge in r²SCAN's own bands, a rearranged joined cell and a rearranged bare slab)", "another pair of endings ties with the first, in this ranking or in the potential's alone, so its values could have come first"], "bonding": "shortest distance across 2.17 Å (O–Sn, the film's atom first); contacts within 1.17 times their covalent radii and 0.7 Å of both atoms' shortest: O–Sn 3.5 per nm² at 2.17–2.30 Å, Ag–Se 3.5 per nm² at 2.63–2.64 Å, Ag–Sn 7.0 per nm² at 2.72–2.94 Å", "structure": {"cell_A": [[0.0, 4.608, 0.0], [-12.337, 0.0, 0.0], [0.0, 0.0, 60.48]], "symbols": "Sn Se Se Sn Sn Se Se Sn Sn Se Se Sn Sn Se Se Sn Sn Se Se Sn Sn Se Se Sn Sn Se Se Sn Sn Se Se Sn Sn Se Se Sn Sn Se Se Sn Sn Se Se Sn Sn Se Se Sn Ag Ag O O O Ag Ge O Ag O Ge O O Ge O Ag O Ge Ag O O O Ag Ag Ag Ag O O O Ag Ge O Ag O Ge O O Ge O Ag O Ge Ag O O O Ag Ag Ag Ag O O O Ag Ge O Ag O Ge O O Ge O Ag O Ge Ag O O O Ag Ag Ag Ag O O O Ag Ge O Ag O Ge O O Ge O Ag O Ge Ag O O O Ag Ag", "substrate_atoms": 48, "positions_from_the_learned_potential_A": [[-5.16, 4.13, 7.87], [-7.21, 2.27, 8.17], [-5.16, 4.58, 10.57], [-7.21, 1.81, 10.87], [-5.14, 2.87, 13.63], [-7.2, 0.09, 13.96], [-5.14, 2.39, 16.35], [-7.2, 0.56, 16.69], [-5.14, 4.04, 19.37], [-7.2, 2.22, 19.71], [-5.14, 4.52, 22.1], [-7.2, 1.74, 22.43], [-5.13, 2.91, 25.1], [-7.15, 0.13, 25.43], [-5.14, 2.37, 27.86], [-7.3, 0.61, 28.14], [-1.04, 4.13, 7.87], [-3.1, 2.27, 8.17], [-1.05, 4.58, 10.57], [-3.1, 1.81, 10.87], [-1.03, 2.87, 13.63], [-3.08, 0.09, 13.96], [-1.03, 2.39, 16.35], [-3.08, 0.56, 16.69], [-1.03, 4.04, 19.37], [-3.08, 2.22, 19.71], [-1.03, 4.52, 22.1], [-3.08, 1.74, 22.43], [-0.85, 2.83, 25.14], [-3.03, 0.04, 25.48], [-1.11, 2.39, 27.95], [-3.1, 0.56, 28.11], [-9.27, 4.13, 7.87], [-11.32, 2.27, 8.17], [-9.27, 4.58, 10.57], [-11.33, 1.81, 10.87], [-9.25, 2.87, 13.63], [-11.31, 0.09, 13.96], [-9.25, 2.39, 16.35], [-11.31, 0.56, 16.69], [-9.25, 4.04, 19.37], [-11.31, 2.22, 19.71], [-9.25, 4.52, 22.1], [-11.31, 1.74, 22.43], [-9.3, 3.0, 25.0], [-11.32, 0.08, 25.56], [-9.25, 2.36, 27.61], [-11.49, 0.95, 29.07], [-3.99, 0.94, 52.61], [-8.82, 1.39, 52.47], [-11.86, 1.65, 52.4], [-2.08, 0.2, 52.32], [-6.04, 0.89, 52.3], [-10.75, 3.19, 51.62], [-0.82, 1.03, 51.48], [-7.47, 2.7, 51.01], [-3.51, 3.48, 51.03], [-9.42, 0.0, 50.76], [-6.19, 1.51, 50.7], [-0.08, 4.5, 50.28], [-1.63, 2.16, 50.3], [-8.15, 3.82, 49.85], [-4.89, 2.24, 49.79], [-10.45, 1.37, 49.34], [-6.86, 0.38, 49.47], [-0.91, 3.36, 49.21], [-3.51, 0.83, 48.87], [-8.72, 3.05, 48.42], [-11.98, 2.59, 48.28], [-2.07, 4.07, 48.14], [-5.34, 3.46, 47.81], [-10.63, 3.96, 47.3], [-7.56, 1.67, 47.3], [-0.46, 1.15, 46.81], [-3.88, 1.87, 46.58], [-6.23, 0.33, 46.24], [-9.35, 0.57, 46.1], [-2.33, 3.12, 45.84], [-4.91, 1.12, 45.41], [-11.22, 2.52, 45.18], [-7.72, 3.61, 45.12], [-0.89, 4.48, 44.95], [-9.97, 1.35, 44.68], [-4.0, 4.55, 44.44], [-5.63, 2.27, 44.24], [-12.0, 3.65, 44.03], [-8.77, 2.16, 43.72], [-1.92, 1.32, 43.57], [-10.75, 0.21, 43.55], [-4.71, 3.42, 43.24], [-7.32, 0.81, 42.86], [-0.23, 2.9, 42.58], [-3.39, 2.61, 42.44], [-5.75, 4.21, 42.11], [-9.16, 3.46, 41.87], [-2.04, 3.96, 41.39], [-11.31, 1.67, 41.39], [-4.21, 1.15, 40.9], [-7.63, 1.87, 40.67], [-9.97, 0.33, 40.33], [-0.77, 0.57, 40.19], [-6.08, 3.12, 39.93], [-8.66, 1.12, 39.51], [-2.64, 2.52, 39.28], [-11.47, 3.61, 39.21], [-4.64, 4.48, 39.05], [-1.39, 1.35, 38.78], [-7.75, 4.55, 38.53], [-9.38, 2.27, 38.33], [-3.41, 3.65, 38.12], [-0.18, 2.16, 37.81], [-5.67, 1.32, 37.67], [-2.16, 0.21, 37.64], [-8.46, 3.42, 37.34], [-11.07, 0.81, 36.95], [-3.98, 2.9, 36.68], [-7.14, 2.61, 36.53], [-9.5, 4.21, 36.2], [-0.57, 3.46, 35.96], [-5.79, 3.96, 35.49], [-2.72, 1.67, 35.49], [-7.93, 1.15, 35.01], [-11.38, 1.9, 34.74], [-1.42, 0.31, 34.4], [-4.53, 0.55, 34.19], [-9.78, 3.11, 34.04], [-0.09, 1.12, 33.62], [-6.39, 2.47, 33.3], [-2.96, 3.57, 33.36], [-8.32, 4.46, 33.19], [-5.16, 1.31, 32.78], [-11.47, 4.54, 32.67], [-0.86, 2.3, 32.47], [-7.18, 3.61, 32.17], [-3.98, 2.19, 31.83], [-9.37, 1.32, 31.81], [-5.9, 0.14, 31.64], [-12.23, 3.43, 31.49], [-2.48, 0.89, 31.05], [-7.84, 2.81, 30.81], [-11.1, 2.43, 30.62], [-0.72, 4.49, 30.38], [-4.4, 3.64, 30.04], [-9.37, 3.97, 29.68]], "relaxed_positions_A": [[-5.16, 4.13, 7.87], [-7.21, 2.27, 8.17], [-5.16, 4.58, 10.57], [-7.21, 1.81, 10.87], [-5.14, 2.87, 13.63], [-7.2, 0.09, 13.96], [-5.14, 2.39, 16.35], [-7.2, 0.56, 16.69], [-5.14, 4.04, 19.37], [-7.2, 2.22, 19.71], [-5.14, 4.52, 22.1], [-7.2, 1.74, 22.43], [-5.16, 2.91, 25.08], [-7.17, 0.13, 25.47], [-5.19, 2.34, 27.83], [-7.35, 0.63, 28.17], [-1.04, 4.13, 7.87], [-3.1, 2.27, 8.17], [-1.05, 4.58, 10.57], [-3.1, 1.81, 10.87], [-1.03, 2.87, 13.63], [-3.08, 0.09, 13.96], [-1.03, 2.39, 16.35], [-3.08, 0.56, 16.69], [-1.03, 4.04, 19.37], [-3.08, 2.22, 19.71], [-1.03, 4.52, 22.1], [-3.08, 1.74, 22.43], [-0.86, 2.81, 25.14], [-3.04, 0.02, 25.52], [-1.11, 2.34, 27.95], [-3.13, 0.57, 28.12], [-9.27, 4.13, 7.87], [-11.32, 2.27, 8.17], [-9.27, 4.58, 10.57], [-11.33, 1.81, 10.87], [-9.25, 2.87, 13.63], [-11.31, 0.09, 13.96], [-9.25, 2.39, 16.35], [-11.31, 0.56, 16.69], [-9.25, 4.04, 19.37], [-11.31, 2.22, 19.71], [-9.25, 4.52, 22.1], [-11.31, 1.74, 22.43], [-9.32, 3.03, 24.95], [-11.35, 0.07, 25.58], [-9.31, 2.36, 27.56], [-11.45, 0.94, 29.07], [-3.99, 0.93, 52.58], [-8.81, 1.39, 52.43], [-11.85, 1.65, 52.37], [-2.07, 0.19, 52.28], [-6.03, 0.88, 52.26], [-10.74, 3.19, 51.58], [-0.81, 1.03, 51.44], [-7.46, 2.7, 50.98], [-3.51, 3.47, 51.0], [-9.41, -0.0, 50.73], [-6.19, 1.51, 50.66], [-0.07, 4.5, 50.24], [-1.62, 2.15, 50.27], [-8.14, 3.82, 49.81], [-4.88, 2.24, 49.76], [-10.44, 1.37, 49.3], [-6.85, 0.37, 49.44], [-0.9, 3.36, 49.17], [-3.5, 0.83, 48.83], [-8.71, 3.04, 48.38], [-11.97, 2.59, 48.24], [-2.06, 4.06, 48.1], [-5.33, 3.46, 47.77], [-10.62, 3.96, 47.26], [-7.55, 1.67, 47.26], [-0.45, 1.15, 46.77], [-3.88, 1.86, 46.54], [-6.22, 0.32, 46.2], [-9.35, 0.57, 46.06], [-2.33, 3.12, 45.8], [-4.9, 1.12, 45.38], [-11.21, 2.52, 45.14], [-7.71, 3.61, 45.08], [-0.88, 4.48, 44.92], [-9.97, 1.34, 44.65], [-3.99, 4.54, 44.4], [-5.62, 2.26, 44.2], [-11.99, 3.64, 43.99], [-8.76, 2.15, 43.68], [-1.91, 1.31, 43.54], [-10.74, 0.21, 43.51], [-4.7, 3.42, 43.21], [-7.31, 0.8, 42.82], [-0.22, 2.89, 42.55], [-3.38, 2.6, 42.4], [-5.74, 4.2, 42.07], [-9.15, 3.46, 41.83], [-2.03, 3.96, 41.36], [-11.3, 1.67, 41.36], [-4.2, 1.15, 40.86], [-7.63, 1.86, 40.64], [-9.97, 0.32, 40.3], [-0.76, 0.57, 40.16], [-6.08, 3.12, 39.9], [-8.65, 1.12, 39.47], [-2.63, 2.52, 39.24], [-11.46, 3.61, 39.17], [-4.63, 4.48, 39.01], [-1.38, 1.34, 38.74], [-7.74, 4.54, 38.49], [-9.37, 2.26, 38.3], [-3.4, 3.64, 38.09], [-0.17, 2.15, 37.78], [-5.66, 1.31, 37.63], [-2.15, 0.21, 37.6], [-8.45, 3.42, 37.3], [-11.06, 0.8, 36.92], [-3.97, 2.89, 36.64], [-7.13, 2.6, 36.5], [-9.49, 4.2, 36.16], [-0.56, 3.46, 35.92], [-5.78, 3.96, 35.45], [-2.71, 1.67, 35.45], [-7.93, 1.14, 34.98], [-11.39, 1.9, 34.73], [-1.4, 0.3, 34.37], [-4.51, 0.56, 34.2], [-9.79, 3.09, 34.02], [-0.08, 1.12, 33.59], [-6.39, 2.46, 33.32], [-2.93, 3.6, 33.29], [-8.32, 4.43, 33.18], [-5.15, 1.31, 32.78], [-11.45, 4.53, 32.67], [-0.85, 2.3, 32.45], [-7.16, 3.59, 32.17], [-3.98, 2.21, 31.85], [-9.35, 1.29, 31.78], [-5.88, 0.12, 31.66], [-12.21, 3.42, 31.48], [-2.51, 0.87, 30.98], [-7.8, 2.77, 30.82], [-11.07, 2.4, 30.63], [-0.68, 4.5, 30.39], [-4.43, 3.62, 30.01], [-9.34, 3.93, 29.67]], "largest_force_eV_per_A": 0.015}, "notes_on_the_results": {"warnings": ["Ag₂GeO₃'s bare levels, and so the dipole, are those of its partly filled plane, and may be far from a real surface's. So may the line-up, where the crystals hardly bond.", "In r²SCAN's narrower gaps the two crystals' bands overlap, so charge that passes between them may make the offsets too small."]}, "run_times": ["structure search with the learned potential PET-MAD and D3 (144 atoms): 692 s on 16 vCPUs (AMD EPYC).", "r²SCAN+rVV10 potentials and edges of a bulk crystal in our DFT code, 2 runs (8 to 24 atoms): 10 to 18 s each on 16 vCPUs (AMD EPYC).", "HSE06 band edges of a bulk crystal in our DFT code (8 atoms): 15 s on 16 vCPUs (AMD EPYC).", "HSE06 band edges of a bulk crystal in our DFT code (24 atoms): 21 s on 60 vCPUs (AMD EPYC).", "r²SCAN+rVV10 relaxation of a slab in our DFT code, 7 runs (48 to 144 atoms): 87 to 1,381 s each on 16 vCPUs (Intel Xeon).", "r²SCAN+rVV10 single point of a slab in our DFT code, 7 runs (48 to 144 atoms): 88 to 628 s each on 16 vCPUs (Intel Xeon)."]}